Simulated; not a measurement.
{"material": "P2₁/m In₆S₇(101) on P4mm PbTiO₃(100)", "family": "junctions of semiconductors and insulators", "design": {"substrate": "PbTiO3", "film": "In6S7", "fit": 1}, "method": "One abrupt interface between two stoichiometric slabs in vacuum, at 0 K, with the film strained to the substrate. Indices are on the axes of each space group's standard setting. Each crystal was relaxed beforehand in r²SCAN+rVV10 in VASP. The learned potential PET-MAD ranked its faces and endings, and with D3 chose the arrangement, and but for magnetic metals and some other magnets set the film's thinning and inner displacements and each slab's far face, which DFT holds as they are. r²SCAN+rVV10 in our DFT code (PAW, 480 eV, dipole correction) relaxed up to 6 Å on each side of the interface, and the same atoms of each slab alone, for up to three pairs of endings. The values are those of the pair with the highest work of separation less the cost of its two cuts, which is the potential's less what the bare slabs gain in DFT. Band edges are those of the unstrained bulk crystals in HSE06, plus any spin–orbit shift from r²SCAN in VASP, lined up by the atoms' potentials in each slab's middle, and followed to the interface along any field there.", "check_against_measurements": {"summary": "The valence offsets were compared with published measurements on 103 pairs, whatever face was measured, and the conduction offsets on 40, many of them derived from measured gaps. They were 0.91 and 0.93 eV off (root mean square). Half of the valence offsets were within 0.38 eV, but 19 missed by over 1 eV, and the worst by 3.9 eV. Sorted afterwards, those with a face that is said to be made neutral by a partly filled plane, or with a warning of a field, did no better than predicting no change, and those with a gap of over 6 eV were about 1.2 eV off. The work and the dipole are unchecked. About a fifth of the library was added after this comparison: most of its magnets, ordered alloys and semimetals, every crystal of over 24 atoms, and those with Pr, Nd or a noble gas.", "properties": {"valence offset": {"bar": "missed, with a mean error in a change of 0.92 eV, against a bar of 0.35 and 1.76 for predicting no change", "least_change_taken_as_resolved": "0.95 eV"}, "conduction offset": {"bar": "missed, with a mean error in a change of 0.70 eV, against a bar of 0.35 and 1.42 for predicting no change", "least_change_taken_as_resolved": "0.95 eV"}}}, "warnings": ["Only those faces of In₆S₇ that have small cells were tried, so it may have one of lower energy.", "Nothing tests how far the two crystals would react in time, or whether this interface could be grown. Other faces, endings or oxygen contents can give very different values."], "caution": "Some of these results are doubtful; see the notes after them.", "substrate": {"formula": "PbTiO3", "space_group": "P4mm", "lattice_lengths_A": [3.895, 3.895, 4.133], "face": "(100)", "cells_in_the_ending": 1, "outer_planes_before_relaxing": "TiO₂, PbO at 1.9 Å", "on_the_relaxed_bare_face": "each element's outermost atom lies at a depth of 0.0 Å for O, 0.2 Å for Ti and 1.7 Å for Pb", "hse06_gap_eV": 2.86, "r2scan_rvv10_gap_without_spin_orbit_coupling_eV": 2.0, "spin_orbit_coupling_included": true, "bare_ionisation_energy_eV": 6.15, "bare_electron_affinity_eV": 3.3}, "film": {"formula": "In6S7", "space_group": "P2_1/m", "lattice_lengths_A": [9.13, 3.886, 17.212], "face": "(101)", "cells_in_the_ending": 1, "outer_planes_before_relaxing": "InS, S₂ at 1.0 Å, In₂ at 1.4 Å, In at 1.8 Å (the cut goes through a plane of In₂S₂, and leaves it partly filled, with InS)", "on_the_relaxed_bare_face": "each element's outermost atom lies at a depth of 0.0 Å for S and 0.5 Å for In", "note": "The lattice lengths are the unstrained crystal's, and the bare levels the strained film's.", "hse06_gap_eV": 0.71, "r2scan_rvv10_gap_without_spin_orbit_coupling_eV": 0.34, "spin_orbit_coupling_included": true, "bare_ionisation_energy_eV": 5.16, "bare_electron_affinity_eV": 4.46}, "fit": "1 cell of In₆S₇(101) on 5 of PbTiO₃(100), with [010] along [010], in 80.5 Å² and 229 atoms; the film is strained by +0.2% and −2.0% in the plane and +0.9% along its normal", "values": {"valence_offset_eV": 1.64, "conduction_offset_eV": -0.51, "work_of_separation_J_per_m2": 0.6, "shortest_distance_across_A": 2.16, "interface_dipole_eV": 0.65, "alignment": "straddling (type I), with the lower conduction edge in In₆S₇ and the higher valence edge in In₆S₇"}, "standard_errors": {}, "definitions": {"valence_offset_eV": "The film's valence edge less the substrate's.", "conduction_offset_eV": "The film's conduction edge less the substrate's.", "work_of_separation_J_per_m2": "The energy to part the interface into two relaxed slabs, with the film still strained.", "shortest_distance_across_A": "The shortest distance between an atom of the substrate and one of the film.", "interface_dipole_eV": "How far joining raises the film's levels against the substrate's, from where a common vacuum level puts them."}, "search": ["the learned potential PET-MAD, with D3's dispersion, relaxed 32 placings of 2 pairs of endings, and has a work of separation of 0.58 J/m² for this one", "PbTiO₃ ends, before relaxing and in one cell of its face, in TiO₂, PbO at 1.9 Å", "In₆S₇ ends, before relaxing and in one cell of its face, in InS, S₂ at 1.0 Å, In₂ at 1.4 Å, In at 1.8 Å (the cut goes through a plane of In₂S₂, and leaves it partly filled, with InS)"], "other_endings": ["in the same DFT with PbTiO₃ ending in PbO, TiO₂ at 1.9 Å, which ranks 0.14 J/m² behind: valence offset +1.14 eV, conduction offset −1.01 eV, dipole +1.18 eV and work of separation 0.46 J/m², with a bare ionisation energy of 5.13 eV for PbTiO₃ and In–O nearest across (its joined cell's furthest atom, of S, moved 0.82 Å)"], "bonding": "shortest distance across 2.16 Å (In–O, the film's atom first); contacts within 1.17 times their covalent radii and 0.7 Å of both atoms' shortest: In–O 1.2 per nm² at 2.16 Å, S–Ti 3.7 per nm² at 2.54–2.92 Å", "structure": {"cell_A": [[3.895, 0.0, 0.0], [0.0, 20.665, 0.0], [0.0, 0.0, 64.0]], "symbols": "Pb O Ti O O Pb O Ti O O Pb O Ti O O Pb O Ti O O Pb O Ti O O Pb O Ti O O Pb O Ti O O Pb O Ti O O Pb O Ti O O Pb O Ti O O Pb O Ti O O Pb O Ti O O Pb O Ti O O Pb O Ti O O Pb O Ti O O Pb O Ti O O Pb O Ti O O Pb O Ti O O Pb O Ti O O Pb O Ti O O Pb O Ti O O Pb O Ti O O Pb O Ti O O Pb O Ti O O Pb O Ti O O In S S S In In In S S In In S S S S In In S S In In In S S S In In S S S In In In S S In In S S S S In In S S In In In S S S In In S S S In In In S S In In S S S S In In S S In In In S S S In In S S S In In In S S In In S S S S In In S S In In In S S S In", "substrate_atoms": 125, "positions_from_the_learned_potential_A": [[0.01, 20.49, 7.76], [1.95, 2.58, 7.75], [1.95, 2.21, 9.6], [1.94, 0.44, 9.61], [3.89, 2.58, 9.63], [0.01, 20.65, 11.63], [1.94, 2.56, 11.6], [1.95, 2.23, 13.54], [1.95, 0.44, 13.54], [0.0, 2.54, 13.54], [0.0, 0.02, 15.48], [1.95, 2.54, 15.48], [1.95, 2.23, 17.43], [1.95, 0.44, 17.43], [0.0, 2.54, 17.43], [0.0, 0.02, 19.38], [1.95, 2.54, 19.38], [1.94, 2.23, 21.32], [1.94, 0.45, 21.34], [3.9, 2.53, 21.32], [3.88, 0.07, 23.28], [1.93, 2.51, 23.28], [1.96, 2.08, 25.16], [1.94, 0.32, 25.05], [3.87, 2.39, 25.18], [0.01, 3.96, 7.76], [1.95, 6.71, 7.75], [1.95, 6.35, 9.6], [1.94, 4.57, 9.61], [3.89, 6.71, 9.63], [0.01, 4.12, 11.63], [1.94, 6.69, 11.6], [1.95, 6.36, 13.54], [1.95, 4.58, 13.54], [0.0, 6.68, 13.54], [0.0, 4.15, 15.48], [1.95, 6.68, 15.48], [1.95, 6.36, 17.43], [1.95, 4.58, 17.43], [0.0, 6.68, 17.43], [0.0, 4.15, 19.38], [1.95, 6.68, 19.38], [1.98, 6.35, 21.33], [1.97, 4.59, 21.33], [0.04, 6.7, 21.32], [0.02, 4.11, 23.46], [2.03, 6.7, 23.29], [2.04, 6.3, 25.17], [2.02, 4.56, 25.24], [0.14, 6.62, 25.15], [0.01, 8.09, 7.76], [1.95, 10.85, 7.75], [1.95, 10.48, 9.6], [1.94, 8.7, 9.61], [3.89, 10.84, 9.63], [0.01, 8.25, 11.63], [1.94, 10.82, 11.6], [1.95, 10.5, 13.54], [1.95, 8.71, 13.54], [0.0, 10.81, 13.54], [0.0, 8.28, 15.48], [1.95, 10.81, 15.48], [1.95, 10.5, 17.43], [1.95, 8.71, 17.43], [0.0, 10.81, 17.43], [0.0, 8.28, 19.38], [1.95, 10.81, 19.38], [1.96, 10.48, 21.27], [1.96, 8.74, 21.31], [0.0, 10.87, 21.3], [0.12, 8.27, 23.39], [1.94, 10.87, 23.2], [2.03, 10.8, 25.0], [1.77, 8.97, 25.26], [3.81, 10.84, 25.35], [0.01, 12.23, 7.76], [1.95, 14.98, 7.75], [1.95, 14.61, 9.6], [1.94, 12.84, 9.61], [3.89, 14.98, 9.63], [0.01, 12.38, 11.63], [1.94, 14.96, 11.6], [1.95, 14.63, 13.54], [1.95, 12.84, 13.54], [0.0, 14.94, 13.54], [0.0, 12.41, 15.48], [1.95, 14.94, 15.48], [1.95, 14.63, 17.43], [1.95, 12.84, 17.43], [0.0, 14.94, 17.43], [0.0, 12.41, 19.38], [1.95, 14.94, 19.38], [1.95, 14.75, 21.34], [1.92, 12.92, 21.36], [3.87, 14.92, 21.36], [0.05, 12.67, 23.06], [1.87, 14.86, 23.37], [1.88, 14.55, 25.25], [1.86, 12.79, 25.2], [3.79, 14.87, 25.32], [0.01, 16.36, 7.76], [1.95, 19.11, 7.75], [1.95, 18.75, 9.6], [1.94, 16.97, 9.61], [3.89, 19.11, 9.63], [0.01, 16.52, 11.63], [1.94, 19.09, 11.6], [1.95, 18.76, 13.54], [1.95, 16.98, 13.54], [0.0, 19.07, 13.54], [0.0, 16.55, 15.48], [1.95, 19.07, 15.48], [1.95, 18.76, 17.43], [1.95, 16.98, 17.43], [0.0, 19.07, 17.43], [0.0, 16.55, 19.38], [1.95, 19.07, 19.38], [1.93, 18.7, 21.29], [1.93, 16.93, 21.28], [3.88, 19.04, 21.29], [3.84, 16.6, 23.67], [1.93, 18.97, 23.24], [1.91, 18.8, 25.07], [1.89, 17.01, 25.22], [3.87, 19.01, 25.29], [3.23, 17.9, 55.71], [1.29, 19.36, 56.25], [2.62, 4.61, 56.07], [3.17, 12.9, 55.31], [3.18, 15.3, 54.89], [0.68, 3.6, 54.99], [1.09, 7.24, 54.6], [3.37, 1.4, 54.32], [1.21, 10.05, 53.81], [1.28, 20.32, 53.79], [1.22, 12.61, 53.59], [1.23, 15.27, 53.25], [3.21, 18.69, 53.14], [1.11, 4.05, 52.52], [3.13, 7.16, 52.23], [3.16, 9.8, 52.09], [3.06, 2.51, 51.91], [3.16, 12.4, 51.7], [1.36, 0.55, 51.31], [3.17, 15.59, 50.95], [3.15, 19.42, 50.62], [1.2, 7.06, 50.52], [1.2, 9.57, 50.3], [1.2, 17.72, 50.07], [3.15, 3.1, 49.37], [1.21, 4.7, 49.13], [3.15, 12.44, 49.12], [1.2, 14.03, 48.88], [3.15, 20.08, 48.18], [3.15, 7.56, 47.94], [3.15, 10.07, 47.73], [1.2, 18.38, 47.63], [1.2, 1.43, 47.2], [3.15, 16.61, 46.92], [1.2, 4.78, 46.52], [1.2, 14.71, 46.37], [1.2, 7.37, 46.17], [1.2, 9.95, 46.03], [3.15, 13.18, 45.68], [1.2, 19.24, 45.21], [3.15, 1.81, 44.85], [3.15, 4.39, 44.71], [3.15, 17.71, 44.51], [3.15, 6.98, 44.36], [1.2, 15.81, 43.97], [3.15, 10.32, 43.69], [3.15, 14.03, 43.26], [1.2, 1.68, 43.16], [1.2, 4.18, 42.94], [1.2, 12.34, 42.71], [3.15, 18.38, 42.01], [1.21, 19.98, 41.77], [3.15, 7.06, 41.76], [1.2, 8.65, 41.52], [3.15, 14.7, 40.83], [3.15, 2.18, 40.58], [3.15, 4.68, 40.38], [1.2, 13.0, 40.27], [1.2, 16.72, 39.84], [3.15, 11.23, 39.56], [1.2, 20.06, 39.16], [1.2, 9.33, 39.02], [1.2, 1.99, 38.81], [1.2, 4.56, 38.68], [3.15, 7.8, 38.32], [1.2, 13.86, 37.85], [3.15, 17.09, 37.5], [3.15, 19.67, 37.36], [3.15, 12.33, 37.16], [3.15, 1.6, 37.01], [1.2, 10.43, 36.62], [3.15, 4.93, 36.33], [3.15, 8.65, 35.91], [1.2, 16.96, 35.8], [1.2, 19.47, 35.58], [1.2, 6.96, 35.35], [3.15, 13.0, 34.65], [1.21, 14.6, 34.41], [3.15, 1.67, 34.4], [1.2, 3.27, 34.16], [3.15, 9.31, 33.47], [3.15, 17.46, 33.22], [3.15, 19.97, 33.02], [1.2, 7.62, 32.92], [1.21, 11.4, 32.49], [3.0, 5.78, 32.28], [1.24, 14.61, 31.76], [1.28, 3.88, 31.66], [1.22, 17.2, 31.43], [1.21, 19.84, 31.29], [3.24, 2.32, 31.06], [1.13, 8.44, 30.53], [3.18, 11.74, 30.13], [3.24, 14.37, 29.83], [3.1, 6.88, 29.93], [3.18, 16.94, 29.68], [0.96, 5.03, 29.28], [3.46, 19.63, 28.76], [3.66, 2.96, 28.66], [1.23, 11.54, 28.49], [1.35, 14.04, 28.08], [1.75, 1.82, 27.69], [2.67, 7.49, 27.52], [0.67, 9.11, 27.14]], "relaxed_positions_A": [[0.01, 20.49, 7.76], [1.95, 2.58, 7.75], [1.95, 2.21, 9.6], [1.94, 0.44, 9.61], [3.89, 2.58, 9.63], [0.01, 20.65, 11.63], [1.94, 2.56, 11.6], [1.95, 2.23, 13.54], [1.95, 0.44, 13.54], [0.0, 2.54, 13.54], [0.0, 0.02, 15.48], [1.95, 2.54, 15.48], [1.95, 2.23, 17.43], [1.95, 0.44, 17.43], [0.0, 2.54, 17.43], [0.0, 0.02, 19.38], [1.95, 2.54, 19.38], [1.95, 2.21, 21.32], [1.94, 0.43, 21.34], [3.89, 2.52, 21.32], [3.88, 0.05, 23.34], [1.92, 2.52, 23.27], [1.97, 2.09, 25.15], [1.94, 0.33, 25.03], [3.86, 2.38, 25.17], [0.01, 3.96, 7.76], [1.95, 6.71, 7.75], [1.95, 6.35, 9.6], [1.94, 4.57, 9.61], [3.89, 6.71, 9.63], [0.01, 4.12, 11.63], [1.94, 6.69, 11.6], [1.95, 6.36, 13.54], [1.95, 4.58, 13.54], [0.0, 6.68, 13.54], [0.0, 4.15, 15.48], [1.95, 6.68, 15.48], [1.95, 6.36, 17.43], [1.95, 4.58, 17.43], [0.0, 6.68, 17.43], [0.0, 4.15, 19.38], [1.95, 6.68, 19.38], [1.98, 6.35, 21.33], [1.96, 4.59, 21.33], [0.03, 6.69, 21.32], [0.01, 4.11, 23.42], [2.03, 6.69, 23.29], [2.03, 6.29, 25.16], [2.01, 4.56, 25.23], [0.13, 6.62, 25.14], [0.01, 8.09, 7.76], [1.95, 10.85, 7.75], [1.95, 10.48, 9.6], [1.94, 8.7, 9.61], [3.89, 10.84, 9.63], [0.01, 8.25, 11.63], [1.94, 10.82, 11.6], [1.95, 10.5, 13.54], [1.95, 8.71, 13.54], [0.0, 10.81, 13.54], [0.0, 8.28, 15.48], [1.95, 10.81, 15.48], [1.95, 10.5, 17.43], [1.95, 8.71, 17.43], [0.0, 10.81, 17.43], [0.0, 8.28, 19.38], [1.95, 10.81, 19.38], [1.97, 10.5, 21.28], [1.96, 8.74, 21.33], [0.0, 10.86, 21.31], [0.11, 8.28, 23.37], [1.94, 10.9, 23.21], [2.03, 10.81, 25.01], [1.76, 8.97, 25.23], [3.8, 10.82, 25.4], [0.01, 12.23, 7.76], [1.95, 14.98, 7.75], [1.95, 14.61, 9.6], [1.94, 12.84, 9.61], [3.89, 14.98, 9.63], [0.01, 12.38, 11.63], [1.94, 14.96, 11.6], [1.95, 14.63, 13.54], [1.95, 12.84, 13.54], [0.0, 14.94, 13.54], [0.0, 12.41, 15.48], [1.95, 14.94, 15.48], [1.95, 14.63, 17.43], [1.95, 12.84, 17.43], [0.0, 14.94, 17.43], [0.0, 12.41, 19.38], [1.95, 14.94, 19.38], [1.95, 14.73, 21.32], [1.93, 12.92, 21.35], [3.87, 14.91, 21.35], [0.05, 12.69, 23.09], [1.86, 14.86, 23.36], [1.92, 14.58, 25.25], [1.85, 12.8, 25.2], [3.77, 14.88, 25.29], [0.01, 16.36, 7.76], [1.95, 19.11, 7.75], [1.95, 18.75, 9.6], [1.94, 16.97, 9.61], [3.89, 19.11, 9.63], [0.01, 16.52, 11.63], [1.94, 19.09, 11.6], [1.95, 18.76, 13.54], [1.95, 16.98, 13.54], [0.0, 19.07, 13.54], [0.0, 16.55, 15.48], [1.95, 19.07, 15.48], [1.95, 18.76, 17.43], [1.95, 16.98, 17.43], [0.0, 19.07, 17.43], [0.0, 16.55, 19.38], [1.95, 19.07, 19.38], [1.93, 18.7, 21.29], [1.93, 16.93, 21.28], [3.89, 19.02, 21.29], [3.85, 16.6, 23.61], [1.93, 18.94, 23.26], [1.92, 18.76, 25.08], [1.89, 16.98, 25.22], [3.87, 19.0, 25.25], [3.24, 17.91, 55.74], [1.3, 19.38, 56.28], [2.63, 4.62, 56.1], [3.18, 12.91, 55.34], [3.19, 15.31, 54.92], [0.69, 3.62, 55.03], [1.1, 7.25, 54.63], [3.38, 1.41, 54.36], [1.22, 10.07, 53.85], [1.29, 20.33, 53.82], [1.23, 12.62, 53.62], [1.24, 15.28, 53.28], [3.22, 18.71, 53.18], [1.12, 4.06, 52.56], [3.14, 7.17, 52.27], [3.16, 9.81, 52.12], [3.07, 2.53, 51.94], [3.17, 12.42, 51.73], [1.37, 0.56, 51.34], [3.18, 15.6, 50.98], [3.16, 19.43, 50.66], [1.21, 7.08, 50.55], [1.21, 9.58, 50.33], [1.21, 17.73, 50.1], [3.16, 3.11, 49.4], [1.21, 4.71, 49.16], [3.16, 12.45, 49.15], [1.21, 14.05, 48.91], [3.16, 20.09, 48.22], [3.16, 7.58, 47.97], [3.16, 10.08, 47.77], [1.21, 18.4, 47.66], [1.21, 1.45, 47.23], [3.16, 16.62, 46.95], [1.21, 4.79, 46.55], [1.21, 14.72, 46.41], [1.21, 7.38, 46.2], [1.21, 9.96, 46.07], [3.16, 13.19, 45.71], [1.21, 19.25, 45.25], [3.16, 1.82, 44.89], [3.16, 4.4, 44.75], [3.16, 17.72, 44.55], [3.16, 6.99, 44.4], [1.21, 15.83, 44.01], [3.16, 10.33, 43.72], [3.16, 14.05, 43.3], [1.21, 1.69, 43.2], [1.21, 4.2, 42.98], [1.21, 12.35, 42.75], [3.16, 18.39, 42.04], [1.21, 19.99, 41.8], [3.16, 7.07, 41.79], [1.21, 8.66, 41.55], [3.16, 14.71, 40.86], [3.16, 2.19, 40.62], [3.16, 4.7, 40.41], [1.21, 13.01, 40.31], [1.21, 16.73, 39.88], [3.16, 11.24, 39.59], [1.21, 20.07, 39.2], [1.21, 9.34, 39.05], [1.21, 2.0, 38.85], [1.21, 4.58, 38.71], [3.16, 7.81, 38.35], [1.21, 13.87, 37.89], [3.16, 17.11, 37.53], [3.16, 19.68, 37.39], [3.16, 12.34, 37.19], [3.16, 1.61, 37.04], [1.21, 10.44, 36.65], [3.16, 4.95, 36.36], [3.16, 8.67, 35.94], [1.21, 16.98, 35.84], [1.21, 19.48, 35.62], [1.21, 6.97, 35.39], [3.16, 13.01, 34.69], [1.21, 14.61, 34.45], [3.16, 1.69, 34.44], [1.21, 3.28, 34.2], [3.16, 9.33, 33.5], [3.16, 17.47, 33.26], [3.16, 19.98, 33.05], [1.21, 7.63, 32.95], [1.21, 11.43, 32.48], [2.98, 5.8, 32.29], [1.24, 14.61, 31.78], [1.3, 3.86, 31.68], [1.23, 17.19, 31.46], [1.23, 19.84, 31.28], [3.25, 2.32, 31.05], [1.13, 8.46, 30.56], [3.2, 11.77, 30.1], [3.23, 14.39, 29.84], [3.1, 6.91, 29.95], [3.19, 16.96, 29.7], [0.95, 5.06, 29.32], [3.22, 19.74, 29.06], [3.65, 2.99, 28.64], [1.24, 11.56, 28.45], [1.35, 14.09, 28.07], [1.74, 1.86, 27.68], [2.68, 7.52, 27.53], [0.67, 9.12, 27.08]], "largest_force_eV_per_A": 0.016}, "notes_on_the_results": {"warnings": ["In₆S₇'s bare levels, and so the dipole, are those of its partly filled plane, and may be far from a real surface's. So may the line-up, where the crystals hardly bond.", "The crystals have begun to react or mix, and the values include that. These atoms have lost at least half of their shortest bonds to their own crystal, and are bonded to the other: 1 S of In₆S₇ (from In to Ti)."]}, "run_times": ["structure search with the learned potential PET-MAD and D3 (229 atoms): 941 s on 16 vCPUs (AMD EPYC).", "r²SCAN+rVV10 potentials and edges of a bulk crystal in our DFT code, 2 runs (5 to 26 atoms): 4 to 20 s each on 16 vCPUs (AMD EPYC).", "HSE06 band edges of a bulk crystal in our DFT code (5 atoms): 10 s on 16 vCPUs (AMD EPYC).", "HSE06 band edges of a bulk crystal in our DFT code (26 atoms): 10 s on 60 vCPUs (AMD EPYC).", "r²SCAN+rVV10 relaxation of a slab in our DFT code, 5 runs (104 to 229 atoms): 124 to 1,562 s each on 16 vCPUs (AMD EPYC).", "r²SCAN+rVV10 single point of a slab in our DFT code, 2 runs (229 atoms): 228 to 317 s each on 60 vCPUs (AMD EPYC).", "r²SCAN+rVV10 single point of a slab in our DFT code, 3 runs (104 to 125 atoms): 92 to 601 s each on 16 vCPUs (AMD EPYC, Intel Xeon)."]}